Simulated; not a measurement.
{"reaction": "RhCl(CO)2 + Si2Cl6 → Rh(SiCl3)(CO)2 + SiCl4", "what": "Silylation in the gas: Cl on Rh changes places with SiCl3 on the Si of Si2Cl6.", "about": "One reaction of two uncharged molecules in the gas. The first is a precursor for atomic layer or chemical vapour deposition, a fragment of one or the product of its earlier exchanges, and the other a co-reactant, etchant, by-product or radical that it may meet. Such reactions run where doses overlap, and are only analogues of those on a surface. The reaction was listed by rule, so the same pair may react faster in another way, and its molecules may never have been made. Each is taken as a monomer, though some, such as BH3 and many of Al's, dimerise. Formulas show which atoms are joined, and no multiple bonds.", "method": {"program": "PySCF 2.15.1, in Gaussian basis sets with density fitting. Elements beyond Kr have scalar-relativistic core potentials, and lighter ones no relativity.", "search": "The learned potential OrbMol-v2 searched each molecule's shapes, conformers and spins. It sought the path from random guesses with the bonds half made, and by drawing the free molecules together, and followed each saddle down on both sides. Isomers of one complex are taken to interconvert freely.", "structures": "The lowest few forms of each molecule and the lowest path's saddles were relaxed in ωB97X-D3(BJ), in def2-TZVP with def2-SVP on C and H. So were that path's intermediates, and the reactants' complex and the deepest one where the potential binds them by over 34 kJ/mol, in one whole spin. That functional also gave the harmonic vibrations (by finite differences), the dipoles, the Mayer bond orders and the Hirshfeld charges, whose free atoms are spherical, spin-restricted Hartree–Fock ones.", "energies": "Single points on those structures in def2-TZVPD, with no counterpoise correction. ωB97M-V is the main method, and each molecule has the spin that is lowest in it. Open shells are unrestricted, and so is a singlet saddle, pair's complex or molecule with a partly filled d shell, where ωB97X-D3(BJ) finds that lower. Those states were tested for stability only in that functional, from which the others start. The d⁰ molecules of Cr, Ru and Os were tested too, unless a doubt says otherwise, but are taken as open shells only where all four functionals prefer that by 8 kJ/mol or more, since exact exchange favours it. Other singlet molecules are restricted and untested. r²SCAN has no exact exchange, and usually puts barriers too low. Spin–orbit coupling is left out, but for the levels of free O, OH and halogen atoms, which are from separate first-order PBE0 runs in our DFT code.", "CCSD(T)": "On restricted Hartree–Fock orbitals with a frozen core, in def2-TZVPP, plus MP2's change on going to def2-QZVPP. It isn't extrapolated to a complete basis. Transition metals' outer s and p shells, and the d shells of Ga to Br and In to I, are correlated in these valence bases with no counterpoise correction, which overbinds their saddles and complexes (by up to 26 kJ/mol, or 39%, in a few tests in MP2).", "thermal_terms": "Ideal gases at 1 bar, of rigid rotors with unscaled harmonic vibrations, each in one conformer. The entropy of modes under about 100 cm⁻¹ is damped by Grimme's formula. All the methods share these terms.", "rates": "Transition-state theory from the free reactants over each saddle, with Eckart's tunnelling. That is in series with their meeting, as hard spheres 5 Å across, and with the products' parting, by detailed balance with such a meeting (or for a single product, with its falling apart at kT/h). They're forward rates, in the limit of high pressure, with any complex in a steady state. An error of 10 kJ/mol changes one eightfold at 300 °C. The shared entropies' error can be tenfold too, and isn't in the spread."}, "known_errors": ["Against measurements on small molecules, ωB97M-V missed three of our five marks. Its reaction enthalpies are off by 7 kJ/mol on average (8%) in 27 cases with no transition metal, which passed, and by 20 (24%) in 14 with one, which missed. Its 16 rates of abstraction are off threefold on average, which passed. Its 12 other rates are off twentyfold, and their changes between like cases by 106%, which missed. The worst are its only two of transition metals: Ti(NMe2)4 with NH3 is ten million times too slow, for no known reason, and Fe(CO)4 with H2, which changes spin, 20,000 times too fast. Its 20 activation energies are off by 7 kJ/mol (42%), which missed. In that order CCSD(T), which lacks that Ti case, is off by 6%, 16%, elevenfold, eightfold and 21%. Four more cases have no calculated rate. Nearly all the rates are of silanes and germanes, and none is of Mo, W, Ru, Rh or Ir, nor of an exchange between centres, a silylation, an addition to an oxo or a transfer of O.", "In 47 random cases with a rate, most of them small, a separate search from other random starts gave one over ten times higher in 1 (2%), by 300,000 times, and over ten times lower in 2.", "DFT refines only the potential's lowest saddle for a stage, unless that fails. "], "molecules": {"RhCl(CO)2": {"spin": "singlet", "reacting_bonds": ["Rh–Cl 2.24 Å, order 0.84"], "charges_e": ["Rh +0.27"], "dipole_D": 3.4, "symmetry_number": 1}, "Si2Cl6": {"spin": "singlet", "reacting_bonds": ["Si–Si 2.31 Å, order 0.90"], "charges_e": ["Si +0.24"], "dipole_D": 0.0, "symmetry_number": 6}, "Rh(SiCl3)(CO)2": {"spin": "singlet", "reacting_bonds": ["Rh–Si 2.24 Å, order 0.88"], "charges_e": ["Rh +0.06"], "dipole_D": 1.31, "symmetry_number": 1}, "SiCl4": {"spin": "singlet", "reacting_bonds": ["Si–Cl 2.02 Å, order 1.25"], "charges_e": ["Si +0.34"], "dipole_D": 0.01, "symmetry_number": 12}}, "reaction_enthalpy_at_298_K_kJ_mol": {"ωB97M-V": -89.4, "PW6B95-D3(BJ)": -81.3, "PBE0-D3(BJ)": -71.4, "r²SCAN-D4": -72.9, "CCSD(T)": -84.8, "range": "18.0 kJ/mol, 23% of their mean size", "signs": "agree"}, "of_which_zero_point_kJ_mol": -0.4, "reaction_entropy_at_298_K_J_mol_K": -11.8, "ωB97M-V_reaction_free_energy_at_1_bar_kJ_mol": {"100 °C": -85.4, "200 °C": -84.7, "300 °C": -84.2, "400 °C": -83.7}, "paths": [{"whole_spin": "singlet", "tries": 192, "path": "The lowest found. A lower one may exist.", "stages": [{"saddle_between": "the reactants' complex and an intermediate that of the reacting bonds has only the old Rh–Cl and the new Rh–Si, by descents in DFT", "imaginary_mode_cm-1": "119i", "enthalpy_over_the_free_reactants_at_298_K_kJ_mol": {"ωB97M-V": -16.0, "PW6B95-D3(BJ)": -21.3, "PBE0-D3(BJ)": -14.5, "r²SCAN-D4": -14.5, "range": "6.8 kJ/mol, 41% of their mean size", "signs": "agree"}, "of_which_zero_point_kJ_mol": 2.8, "entropy_at_298_K_J_mol_K": -200.1, "parting": ["Rh–Cl 2.31 Å, order 0.89", "Si–Si 2.42 Å, order 0.70"], "forming": ["Rh–Si 2.61 Å, order 0.41", "Si–Cl 3.35 Å, order 0.00"], "other_bonds_between_the_two": ["Rh–Si 2.68 Å, order 0.26", "Rh–Cl 2.54 Å, order 0.39"], "charge_on_the_first_reactants_atoms_e": 0.01, "structure_Å": "Rh 0.00 0.00 0.00; C -0.15 1.88 0.22; O -0.18 3.00 0.37; C -0.08 0.13 -1.87; O -0.14 0.17 -3.00; Cl 0.47 -2.24 -0.29; Cl -2.77 -1.46 -1.25; Si -2.50 -0.52 0.53; Cl -3.92 -1.46 1.70; Cl -3.22 1.39 0.37; Si -0.97 -0.80 2.37; Cl -1.78 0.45 3.75; Cl -0.95 -2.70 3.01; Cl 1.04 -0.19 2.32"}, {"saddle_between": "an intermediate that of the reacting bonds has only the old Rh–Cl and the new Rh–Si and the products' complex, by descents in DFT", "imaginary_mode_cm-1": "67i", "enthalpy_over_the_free_reactants_at_298_K_kJ_mol": {"ωB97M-V": -94.7, "PW6B95-D3(BJ)": -89.7, "PBE0-D3(BJ)": -80.9, "r²SCAN-D4": -79.6, "range": "15.1 kJ/mol, 18% of their mean size", "signs": "agree"}, "of_which_zero_point_kJ_mol": 1.9, "entropy_at_298_K_J_mol_K": -194.8, "parting": ["Rh–Cl 2.38 Å, order 0.50", "Si–Si 3.71 Å, order 0.00"], "forming": ["Rh–Si 2.33 Å, order 0.86", "Si–Cl 2.13 Å, order 0.91"], "other_bonds_between_the_two": ["Rh–Si 2.67 Å, order 0.37"], "charge_on_the_first_reactants_atoms_e": 0.16, "structure_Å": "Rh 0.00 0.00 0.00; C 1.21 -0.15 -1.40; O 2.00 -0.28 -2.21; C 1.26 0.99 1.25; O 1.95 1.62 1.88; Cl -1.48 -0.64 1.75; Cl 1.65 -1.97 2.23; Si -0.18 -2.27 1.39; Cl -0.05 -3.32 -0.34; Cl -1.10 -3.60 2.64; Si -1.57 -0.60 -1.61; Cl -2.34 1.25 -2.11; Cl -3.18 -1.71 -0.98; Cl -1.00 -1.48 -3.37"}], "lowest_complexes_found": [{"what": "an intermediate that of the reacting bonds has only the old Rh–Cl and the new Rh–Si", "enthalpy_over_the_free_reactants_at_298_K_kJ_mol": {"ωB97M-V": -139.2, "PW6B95-D3(BJ)": -125.7, "PBE0-D3(BJ)": -118.9, "r²SCAN-D4": -123.1, "range": "20.3 kJ/mol, 16% of their mean size", "signs": "agree"}, "entropy_at_298_K_J_mol_K": -182.4, "parting": ["Rh–Cl 2.29 Å, order 0.98", "Si–Si 3.22 Å, order 0.09"], "forming": ["Rh–Si 2.30 Å, order 0.85", "Si–Cl 3.15 Å, order 0.00"], "other_bonds_between_the_two": ["Rh–Cl 3.14 Å, order 0.13", "Rh–Si 2.26 Å, order 0.96"], "charge_on_the_first_reactants_atoms_e": 0.12}, {"what": "the reactants' complex", "enthalpy_over_the_free_reactants_at_298_K_kJ_mol": {"ωB97M-V": -69.9, "PW6B95-D3(BJ)": -69.0, "PBE0-D3(BJ)": -64.2, "r²SCAN-D4": -58.2, "range": "11.7 kJ/mol, 18% of their mean size", "signs": "agree"}, "entropy_at_298_K_J_mol_K": -180.4, "parting": ["Rh–Cl 2.32 Å, order 0.63", "Si–Si 2.33 Å, order 0.90"], "forming": ["Rh–Si 3.63 Å, order 0.00", "Si–Cl 3.16 Å, order 0.09"], "other_bonds_between_the_two": ["Rh–Cl 2.43 Å, order 0.39", "Cl–Si 2.97 Å, order 0.18"], "charge_on_the_first_reactants_atoms_e": -0.05}]}], "rates": {"°C": [100, 200, 300, 400], "log10_rate_constant_cm3_per_molecule_and_s": {"ωB97M-V": [-14.6, -14.9, -15.1, -15.2], "PW6B95-D3(BJ)": [-13.9, -14.4, -14.6, -14.8], "PBE0-D3(BJ)": [-14.9, -15.1, -15.2, -15.3], "r²SCAN-D4": [-14.9, -15.1, -15.2, -15.3], "range": [1.0, 0.7, 0.6, 0.5]}, "ωB97M-V_log10_chance_per_collision": [-5.0, -5.3, -5.5, -5.6], "ωB97M-V_limited_at_300_°C_by": "a saddle", "ωB97M-V_tunnelling_factor_at_the_highest_saddle": [1.0, 1.0, 1.0, 1.0]}, "doubts": ["Some of these results are doubtful; see the notes after them."], "notes_on_the_results": {"doubts": ["Its highest saddle lies below the free reactants in electronic energy, where transition-state theory overstates the rate. No barrier was sought on the way into the complex before it.", "In the product an atom bridges the metal and a Si (Si–Cl 2.17 Å, order 0.88), which its formula doesn't show."]}, "run_times": ["search over shapes, conformers and spins, with the learned potential OrbMol-v2, 4 runs (5 to 9 atoms): 10 to 34 s each on 4 vCPUs (AMD EPYC, Intel Xeon).", "ωB97X-D3(BJ) relaxations and vibrations, and single points in four functionals, in PySCF (6 atoms): 1,873 s on 16 vCPUs (AMD EPYC).", "ωB97X-D3(BJ) relaxations and vibrations, and single points in four functionals, in PySCF, 3 runs (5 to 9 atoms): 105 to 1,659 s each on 8 vCPUs (AMD EPYC).", "search for a reaction's path, with the learned potential OrbMol-v2, 2 runs (14 atoms): 366 to 624 s each on 16 vCPUs (AMD EPYC).", "ωB97X-D3(BJ) saddle search and vibrations, and single points in four functionals, in PySCF, 2 runs (14 atoms): 6,786 to 6,824 s each on 32 vCPUs (AMD EPYC).", "ωB97X-D3(BJ) relaxation of a complex, its vibrations, and single points in four functionals, in PySCF, 2 runs (14 atoms): 3,482 to 4,059 s each on 32 vCPUs (AMD EPYC).", "CCSD(T) in a triple-zeta basis, and MP2 in that and a quadruple-zeta one, in PySCF, 2 runs (5 to 6 atoms): 164 to 564 s each on 8 vCPUs (AMD EPYC).", "CCSD(T) in a triple-zeta basis, and MP2 in that and a quadruple-zeta one, in PySCF, 2 runs (8 to 9 atoms): 1,452 to 2,422 s each on 16 vCPUs (AMD EPYC)."]}